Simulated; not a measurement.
{"material": "Pmn2₁ Ag₃PS₄(100) on Imm2 SrSi₆N₈(100)", "family": "junctions of semiconductors and insulators", "design": {"substrate": "SrSi6N8", "film": "Ag3PS4", "fit": 1}, "method": "One abrupt interface between two stoichiometric slabs in vacuum, at 0 K, with the film strained to the substrate. Indices are on the axes of each space group's standard setting. Each crystal was relaxed beforehand in r²SCAN+rVV10 in VASP. The learned potential PET-MAD ranked its faces and endings, and with D3 chose the arrangement, and but for magnetic metals and some other magnets set the film's thinning and inner displacements and each slab's far face, which DFT holds as they are. r²SCAN+rVV10 in our DFT code (PAW, 480 eV, dipole correction) relaxed up to 6 Å on each side of the interface, and the same atoms of each slab alone, for up to three pairs of endings. The values are those of the pair with the highest work of separation less the cost of its two cuts, which is the potential's less what the bare slabs gain in DFT. Band edges are those of the unstrained bulk crystals in HSE06, plus any spin–orbit shift from r²SCAN in VASP, lined up by the atoms' potentials in each slab's middle, and followed to the interface along any field there.", "check_against_measurements": {"summary": "The valence offsets were compared with published measurements on 103 pairs, whatever face was measured, and the conduction offsets on 40, many of them derived from measured gaps. They were 0.91 and 0.93 eV off (root mean square). Half of the valence offsets were within 0.38 eV, but 19 missed by over 1 eV, and the worst by 3.9 eV. Sorted afterwards, those with a face that is said to be made neutral by a partly filled plane, or with a warning of a field, did no better than predicting no change, and those with a gap of over 6 eV were about 1.2 eV off. The work and the dipole are unchecked. About a fifth of the library was added after this comparison: most of its magnets, ordered alloys and semimetals, every crystal of over 24 atoms, and those with Pr, Nd or a noble gas.", "properties": {"valence offset": {"bar": "missed, with a mean error in a change of 0.92 eV, against a bar of 0.35 and 1.76 for predicting no change", "least_change_taken_as_resolved": "0.95 eV"}, "conduction offset": {"bar": "missed, with a mean error in a change of 0.70 eV, against a bar of 0.35 and 1.42 for predicting no change", "least_change_taken_as_resolved": "0.95 eV"}}}, "known_limit": "Our DFT code often warns that a k-mesh, which is shifted off Γ, lacks the crystal's symmetry. For 107 bulk crystals with that warning, the HSE06 gaps were within 0.1 eV of VASP's. Its effect on the slabs is untested.", "warnings": ["Nothing tests how far the two crystals would react in time, or whether this interface could be grown. Other faces, endings or oxygen contents can give very different values."], "caution": "Some of these results are doubtful; see the notes after them.", "substrate": {"formula": "SrSi6N8", "space_group": "Imm2", "lattice_lengths_A": [7.863, 9.268, 4.807], "face": "(100)", "cells_in_the_ending": 1, "outer_planes_before_relaxing": "N, Si₂N₂ at 0.8 Å, SrSi₂N₂ at 2.3 Å (the cut goes through a plane of Si₂N₃, and leaves it partly filled, with N)", "on_the_relaxed_bare_face": "each element's outermost atom lies at a depth of 0.0 Å for N, 0.8 Å for Si and 2.4 Å for Sr", "hse06_gap_eV": 4.44, "r2scan_rvv10_gap_without_spin_orbit_coupling_eV": 3.67, "spin_orbit_coupling_included": true, "bare_ionisation_energy_eV": 7.42, "bare_electron_affinity_eV": 2.98}, "film": {"formula": "Ag3PS4", "space_group": "Pmn2_1", "lattice_lengths_A": [7.557, 6.855, 6.489], "face": "(100)", "cells_in_the_ending": 1, "outer_planes_before_relaxing": "AgS, AgPS₂ at 1.7 Å", "on_the_relaxed_bare_face": "each element's outermost atom lies at a depth of 0.0 Å for S, 0.5 Å for Ag and 1.6 Å for P", "note": "The lattice lengths are the unstrained crystal's, and the bare levels the strained film's.", "hse06_gap_eV": 2.3, "r2scan_rvv10_gap_without_spin_orbit_coupling_eV": 1.55, "spin_orbit_coupling_included": true, "bare_ionisation_energy_eV": 6.0, "bare_electron_affinity_eV": 3.7}, "fit": "2 cells of Ag₃PS₄(100) on 2 of SrSi₆N₈(100), with [011] along [010], in 89.1 Å² and 246 atoms; the film is strained by +3.4% and −3.2% in the plane and +0.3% along its normal", "values": {"valence_offset_eV": 0.9, "conduction_offset_eV": -1.24, "work_of_separation_J_per_m2": 0.91, "shortest_distance_across_A": 2.11, "interface_dipole_eV": -0.52, "alignment": "straddling (type I), with the lower conduction edge in Ag₃PS₄ and the higher valence edge in Ag₃PS₄"}, "standard_errors": {}, "definitions": {"valence_offset_eV": "The film's valence edge less the substrate's.", "conduction_offset_eV": "The film's conduction edge less the substrate's.", "work_of_separation_J_per_m2": "The energy to part the interface into two relaxed slabs, with the film still strained.", "shortest_distance_across_A": "The shortest distance between an atom of the substrate and one of the film.", "interface_dipole_eV": "How far joining raises the film's levels against the substrate's, from where a common vacuum level puts them."}, "search": ["the learned potential PET-MAD, with D3's dispersion, relaxed 32 placings, and has a work of separation of 0.96 J/m² for this one", "SrSi₆N₈ ends, before relaxing and in one cell of its face, in N, Si₂N₂ at 0.8 Å, SrSi₂N₂ at 2.3 Å (the cut goes through a plane of Si₂N₃, and leaves it partly filled, with N)", "Ag₃PS₄ ends, before relaxing and in one cell of its face, in AgS, AgPS₂ at 1.7 Å"], "other_endings": [], "bonding": "shortest distance across 2.11 Å (Ag–N, the film's atom first); contacts within 1.17 times their covalent radii and 0.7 Å of both atoms' shortest: Ag–N 4.5 per nm² at 2.11–2.38 Å, S–Si 2.2 per nm² at 2.21–2.22 Å, Ag–Si 1.1 per nm² at 2.85 Å", "structure": {"cell_A": [[0.0, 9.268, 0.0], [-9.613, 0.0, 0.0], [0.0, 0.0, 57.6]], "symbols": "N Si Si N N Sr Si Si N N N N Si Si N N Si Si N N Sr Si Si N N N N Si Si N N Si Si N N Sr Si Si N N N N Si Si N N Si Si N N Sr Si Si N N N N Si Si N N Si Si N N Sr Si Si N N N N Si Si N N Si Si N N Sr Si Si N N N N Si Si N N Si Si N N Sr Si Si N N N N Si Si N N Si Si N N Sr Si Si N N N N Si Si N N Si Si N N Sr Si Si N N N N Si Si N N Si Si N N Sr Si Si N N N N Si Si N Ag S Ag P S S S Ag Ag S Ag P S S S Ag Ag S Ag P S S S Ag Ag S Ag P S S S Ag Ag S Ag P S S S Ag Ag S Ag P S S S Ag Ag S Ag P S S S Ag Ag S Ag P S S S Ag Ag S Ag P S S S Ag Ag S Ag P S S S Ag Ag S Ag P S S S Ag Ag S Ag P S S S Ag", "substrate_atoms": 150, "positions_from_the_learned_potential_A": [[-4.46, 4.64, 7.2], [-0.22, 3.32, 8.0], [-0.22, 5.95, 8.0], [-1.66, 2.55, 8.02], [-1.66, 6.73, 8.02], [-0.06, 9.26, 9.66], [-2.43, 5.91, 9.3], [-2.43, 3.36, 9.3], [-4.11, 6.42, 9.39], [-4.11, 2.85, 9.38], [-1.75, 6.45, 10.84], [-1.75, 2.81, 10.84], [-0.04, 6.13, 10.99], [-0.04, 3.14, 10.99], [-2.19, 9.27, 11.02], [-4.5, 4.63, 11.65], [-2.46, 7.76, 11.74], [-2.46, 1.51, 11.74], [-4.17, 7.45, 11.9], [-4.17, 1.81, 11.89], [-2.4, 4.63, 13.33], [-0.09, 1.18, 13.33], [-0.09, 8.09, 13.33], [-1.75, 1.7, 13.33], [-1.75, 7.57, 13.33], [-4.16, 1.83, 14.76], [-4.16, 7.44, 14.76], [-2.46, 1.49, 14.93], [-2.46, 7.78, 14.93], [-4.54, 4.63, 14.97], [-2.14, 0.0, 15.63], [-0.05, 3.15, 15.66], [-0.05, 6.12, 15.66], [-1.76, 2.81, 15.83], [-1.76, 6.46, 15.83], [-0.0, 0.0, 17.26], [-2.49, 5.81, 17.26], [-2.49, 3.46, 17.26], [-4.16, 6.34, 17.26], [-4.16, 2.93, 17.26], [-1.76, 6.46, 18.69], [-1.76, 2.81, 18.69], [-0.05, 6.12, 18.86], [-0.05, 3.15, 18.86], [-2.14, 0.0, 18.9], [-4.54, 4.63, 19.56], [-2.46, 7.78, 19.59], [-2.46, 1.49, 19.59], [-4.16, 7.44, 19.76], [-4.16, 1.83, 19.76], [-2.4, 4.63, 21.19], [-0.09, 1.18, 21.19], [-0.09, 8.09, 21.19], [-1.75, 1.7, 21.19], [-1.75, 7.57, 21.19], [-4.17, 1.81, 22.64], [-4.17, 7.46, 22.64], [-2.46, 1.5, 22.79], [-2.46, 7.76, 22.8], [-4.51, 4.63, 22.86], [-2.16, 0.0, 23.51], [-0.04, 3.15, 23.51], [-0.04, 6.16, 23.58], [-1.76, 2.84, 23.63], [-1.75, 6.46, 23.69], [-9.57, 0.04, 24.82], [-2.45, 5.82, 25.18], [-2.46, 3.38, 25.16], [-4.12, 6.35, 25.13], [-4.13, 2.9, 25.15], [-1.71, 6.56, 26.52], [-1.66, 2.61, 26.43], [-0.1, 6.12, 26.74], [-0.22, 3.34, 26.41], [-4.53, 4.62, 27.41], [-9.26, 4.64, 7.2], [-5.03, 3.32, 8.0], [-5.03, 5.95, 8.0], [-6.46, 2.55, 8.02], [-6.46, 6.73, 8.02], [-4.87, 9.26, 9.66], [-7.24, 5.91, 9.3], [-7.24, 3.36, 9.3], [-8.91, 6.42, 9.39], [-8.91, 2.85, 9.38], [-6.56, 6.45, 10.84], [-6.56, 2.81, 10.84], [-4.85, 6.13, 10.99], [-4.85, 3.14, 10.99], [-7.0, 9.27, 11.02], [-9.31, 4.63, 11.65], [-7.26, 7.76, 11.74], [-7.26, 1.51, 11.74], [-8.97, 7.45, 11.9], [-8.97, 1.81, 11.89], [-7.21, 4.63, 13.33], [-4.9, 1.18, 13.33], [-4.9, 8.09, 13.33], [-6.56, 1.7, 13.33], [-6.56, 7.57, 13.33], [-8.97, 1.83, 14.76], [-8.97, 7.44, 14.76], [-7.26, 1.49, 14.93], [-7.26, 7.78, 14.93], [-9.35, 4.63, 14.97], [-6.94, 0.0, 15.63], [-4.86, 3.15, 15.66], [-4.86, 6.12, 15.66], [-6.56, 2.81, 15.83], [-6.56, 6.46, 15.83], [-4.81, 0.0, 17.26], [-7.3, 5.81, 17.26], [-7.3, 3.46, 17.26], [-8.96, 6.34, 17.26], [-8.96, 2.93, 17.26], [-6.56, 6.46, 18.69], [-6.56, 2.81, 18.69], [-4.86, 6.12, 18.86], [-4.86, 3.15, 18.86], [-6.94, 0.0, 18.9], [-9.35, 4.63, 19.56], [-7.26, 7.78, 19.59], [-7.26, 1.49, 19.59], [-8.97, 7.44, 19.76], [-8.97, 1.83, 19.76], [-7.21, 4.63, 21.19], [-4.9, 1.18, 21.19], [-4.9, 8.09, 21.19], [-6.56, 1.7, 21.19], [-6.56, 7.57, 21.19], [-8.96, 1.83, 22.61], [-8.97, 7.47, 22.64], [-7.25, 1.51, 22.79], [-7.26, 7.77, 22.79], [-9.29, 4.67, 22.92], [-6.99, 0.01, 23.52], [-4.85, 3.14, 23.55], [-4.86, 6.12, 23.52], [-6.55, 2.82, 23.68], [-6.57, 6.45, 23.67], [-4.87, 9.23, 25.0], [-7.29, 5.91, 25.2], [-7.25, 3.42, 25.18], [-8.94, 6.51, 25.18], [-8.9, 2.8, 25.08], [-6.48, 6.67, 26.48], [-6.5, 2.63, 26.49], [-5.04, 5.9, 26.5], [-4.9, 3.1, 26.73], [-9.17, 4.6, 27.17], [-7.41, 9.2, 49.79], [-8.83, 1.68, 50.4], [-8.75, 5.2, 48.1], [-0.35, 1.54, 48.73], [-5.87, 8.12, 48.44], [-1.74, 0.06, 49.0], [-8.89, 1.3, 46.95], [-7.78, 8.25, 46.83], [-7.2, 3.22, 46.82], [-0.12, 6.77, 46.46], [-0.67, 1.69, 44.8], [-4.7, 0.9, 44.8], [-2.77, 0.18, 44.8], [-6.17, 8.76, 44.81], [-0.12, 6.7, 43.12], [-7.3, 3.09, 43.02], [-7.74, 8.18, 42.79], [-8.88, 1.21, 42.71], [-9.14, 5.35, 41.02], [-0.44, 1.43, 41.02], [-5.99, 7.98, 41.01], [-1.88, 9.25, 41.02], [-8.88, 1.21, 39.33], [-7.74, 8.17, 39.25], [-7.3, 3.09, 39.01], [-0.13, 6.7, 38.91], [-0.67, 1.69, 37.23], [-4.7, 0.9, 37.23], [-2.77, 0.18, 37.23], [-6.17, 8.76, 37.23], [-0.12, 6.7, 35.54], [-7.3, 3.09, 35.44], [-7.74, 8.18, 35.21], [-8.88, 1.21, 35.13], [-8.93, 5.18, 33.63], [-0.48, 1.47, 33.48], [-5.99, 7.97, 33.43], [-2.1, 0.24, 33.62], [-9.04, 1.09, 31.73], [-7.31, 8.3, 31.31], [-7.51, 2.91, 31.33], [-9.45, 6.88, 31.72], [-1.18, 2.14, 30.08], [-4.51, 0.66, 29.55], [-2.67, 9.11, 30.03], [-5.98, 8.58, 29.2], [-9.15, 7.33, 28.5], [-7.27, 3.6, 28.26], [-2.61, 4.56, 49.79], [-4.02, 6.32, 50.4], [-3.95, 0.56, 48.1], [-5.16, 6.17, 48.73], [-1.06, 3.48, 48.44], [-6.54, 4.69, 49.0], [-4.08, 5.93, 46.95], [-2.97, 3.61, 46.83], [-2.4, 7.85, 46.82], [-4.93, 2.14, 46.46], [-5.48, 6.32, 44.8], [-9.5, 5.53, 44.8], [-7.58, 4.82, 44.8], [-1.37, 4.12, 44.81], [-4.93, 2.06, 43.12], [-2.49, 7.72, 43.02], [-2.93, 3.54, 42.79], [-4.07, 5.84, 42.71], [-4.33, 0.72, 41.02], [-5.24, 6.06, 41.02], [-1.18, 3.34, 41.01], [-6.68, 4.62, 41.02], [-4.07, 5.84, 39.33], [-2.94, 3.54, 39.25], [-2.5, 7.72, 39.01], [-4.93, 2.06, 38.91], [-5.48, 6.32, 37.23], [-9.5, 5.53, 37.23], [-7.58, 4.82, 37.23], [-1.37, 4.12, 37.23], [-4.93, 2.06, 35.54], [-2.49, 7.72, 35.44], [-2.93, 3.54, 35.21], [-4.07, 5.84, 35.13], [-4.55, 0.98, 33.22], [-5.22, 6.06, 33.42], [-1.16, 3.42, 33.42], [-6.53, 4.49, 33.4], [-4.01, 5.86, 31.74], [-3.06, 3.49, 31.8], [-2.22, 7.5, 32.12], [-4.98, 2.09, 30.97], [-4.87, 6.12, 29.22], [-9.34, 5.8, 29.98], [-7.43, 5.03, 30.11], [-1.36, 4.63, 29.7], [-3.78, 1.51, 27.78], [-2.43, 7.59, 28.21]], "relaxed_positions_A": [[-4.46, 4.64, 7.2], [-0.22, 3.32, 8.0], [-0.22, 5.95, 8.0], [-1.66, 2.55, 8.02], [-1.66, 6.73, 8.02], [-0.06, 9.26, 9.66], [-2.43, 5.91, 9.3], [-2.43, 3.36, 9.3], [-4.11, 6.42, 9.39], [-4.11, 2.85, 9.38], [-1.75, 6.45, 10.84], [-1.75, 2.81, 10.84], [-0.04, 6.13, 10.99], [-0.04, 3.14, 10.99], [-2.19, 9.27, 11.02], [-4.5, 4.63, 11.65], [-2.46, 7.76, 11.74], [-2.46, 1.51, 11.74], [-4.17, 7.45, 11.9], [-4.17, 1.81, 11.89], [-2.4, 4.63, 13.33], [-0.09, 1.18, 13.33], [-0.09, 8.09, 13.33], [-1.75, 1.7, 13.33], [-1.75, 7.57, 13.33], [-4.16, 1.83, 14.76], [-4.16, 7.44, 14.76], [-2.46, 1.49, 14.93], [-2.46, 7.78, 14.93], [-4.54, 4.63, 14.97], [-2.14, 0.0, 15.63], [-0.05, 3.15, 15.66], [-0.05, 6.12, 15.66], [-1.76, 2.81, 15.83], [-1.76, 6.46, 15.83], [-0.0, 0.0, 17.26], [-2.49, 5.81, 17.26], [-2.49, 3.46, 17.26], [-4.16, 6.34, 17.26], [-4.16, 2.93, 17.26], [-1.76, 6.46, 18.69], [-1.76, 2.81, 18.69], [-0.05, 6.12, 18.86], [-0.05, 3.15, 18.86], [-2.14, 0.0, 18.9], [-4.54, 4.63, 19.56], [-2.46, 7.78, 19.59], [-2.46, 1.49, 19.59], [-4.16, 7.44, 19.76], [-4.16, 1.83, 19.76], [-2.4, 4.63, 21.19], [-0.09, 1.18, 21.19], [-0.09, 8.09, 21.19], [-1.75, 1.7, 21.19], [-1.75, 7.57, 21.19], [-4.17, 1.82, 22.64], [-4.16, 7.45, 22.63], [-2.46, 1.5, 22.79], [-2.45, 7.76, 22.8], [-4.52, 4.63, 22.83], [-2.16, 0.0, 23.51], [-0.04, 3.16, 23.5], [-0.04, 6.16, 23.58], [-1.75, 2.84, 23.63], [-1.75, 6.45, 23.69], [-9.62, 0.05, 24.85], [-2.45, 5.81, 25.18], [-2.45, 3.39, 25.17], [-4.12, 6.32, 25.11], [-4.14, 2.93, 25.15], [-1.72, 6.58, 26.51], [-1.65, 2.56, 26.42], [-0.1, 6.13, 26.74], [-0.22, 3.33, 26.41], [-4.54, 4.65, 27.42], [-9.26, 4.64, 7.2], [-5.03, 3.32, 8.0], [-5.03, 5.95, 8.0], [-6.46, 2.55, 8.02], [-6.46, 6.73, 8.02], [-4.87, 9.26, 9.66], [-7.24, 5.91, 9.3], [-7.24, 3.36, 9.3], [-8.91, 6.42, 9.39], [-8.91, 2.85, 9.38], [-6.56, 6.45, 10.84], [-6.56, 2.81, 10.84], [-4.85, 6.13, 10.99], [-4.85, 3.14, 10.99], [-7.0, 9.27, 11.02], [-9.31, 4.63, 11.65], [-7.26, 7.76, 11.74], [-7.26, 1.51, 11.74], [-8.97, 7.45, 11.9], [-8.97, 1.81, 11.89], [-7.21, 4.63, 13.33], [-4.9, 1.18, 13.33], [-4.9, 8.09, 13.33], [-6.56, 1.7, 13.33], [-6.56, 7.57, 13.33], [-8.97, 1.83, 14.76], [-8.97, 7.44, 14.76], [-7.26, 1.49, 14.93], [-7.26, 7.78, 14.93], [-9.35, 4.63, 14.97], [-6.94, 0.0, 15.63], [-4.86, 3.15, 15.66], [-4.86, 6.12, 15.66], [-6.56, 2.81, 15.83], [-6.56, 6.46, 15.83], [-4.81, 0.0, 17.26], [-7.3, 5.81, 17.26], [-7.3, 3.46, 17.26], [-8.96, 6.34, 17.26], [-8.96, 2.93, 17.26], [-6.56, 6.46, 18.69], [-6.56, 2.81, 18.69], [-4.86, 6.12, 18.86], [-4.86, 3.15, 18.86], [-6.94, 0.0, 18.9], [-9.35, 4.63, 19.56], [-7.26, 7.78, 19.59], [-7.26, 1.49, 19.59], [-8.97, 7.44, 19.76], [-8.97, 1.83, 19.76], [-7.21, 4.63, 21.19], [-4.9, 1.18, 21.19], [-4.9, 8.09, 21.19], [-6.56, 1.7, 21.19], [-6.56, 7.57, 21.19], [-8.96, 1.83, 22.61], [-8.97, 7.47, 22.64], [-7.25, 1.52, 22.8], [-7.26, 7.78, 22.8], [-9.29, 4.67, 22.9], [-6.99, 0.01, 23.53], [-4.84, 3.15, 23.54], [-4.86, 6.12, 23.51], [-6.54, 2.83, 23.69], [-6.57, 6.46, 23.67], [-4.92, 9.25, 25.05], [-7.28, 5.92, 25.21], [-7.25, 3.45, 25.18], [-8.94, 6.5, 25.18], [-8.89, 2.83, 25.07], [-6.46, 6.72, 26.47], [-6.5, 2.64, 26.5], [-5.04, 5.92, 26.5], [-4.9, 3.12, 26.74], [-9.21, 4.6, 27.19], [-7.4, 9.19, 49.82], [-8.81, 1.68, 50.43], [-8.74, 5.19, 48.13], [-0.34, 1.53, 48.76], [-5.85, 8.11, 48.47], [-1.72, 0.05, 49.03], [-8.87, 1.29, 46.98], [-7.76, 8.24, 46.86], [-7.19, 3.21, 46.85], [-0.11, 6.76, 46.49], [-0.66, 1.69, 44.84], [-4.68, 0.89, 44.83], [-2.75, 0.18, 44.84], [-6.16, 8.75, 44.84], [-0.11, 6.69, 43.15], [-7.28, 3.08, 43.05], [-7.72, 8.17, 42.82], [-8.86, 1.2, 42.74], [-9.12, 5.35, 41.05], [-0.42, 1.42, 41.05], [-5.97, 7.97, 41.05], [-1.86, 9.25, 41.05], [-8.86, 1.2, 39.36], [-7.73, 8.17, 39.28], [-7.29, 3.08, 39.04], [-0.11, 6.69, 38.94], [-0.66, 1.69, 37.26], [-4.68, 0.89, 37.26], [-2.75, 0.18, 37.26], [-6.16, 8.75, 37.26], [-0.11, 6.69, 35.57], [-7.28, 3.08, 35.48], [-7.72, 8.17, 35.24], [-8.86, 1.2, 35.16], [-8.93, 5.18, 33.6], [-0.46, 1.46, 33.5], [-6.0, 7.94, 33.45], [-2.1, 0.26, 33.67], [-9.03, 1.05, 31.76], [-7.31, 8.25, 31.31], [-7.5, 2.86, 31.29], [-9.47, 6.89, 31.73], [-1.19, 2.1, 30.14], [-4.5, 0.65, 29.57], [-2.66, 9.11, 30.06], [-5.95, 8.55, 29.23], [-9.18, 7.33, 28.53], [-7.35, 3.58, 28.26], [-2.59, 4.56, 49.82], [-4.0, 6.31, 50.43], [-3.93, 0.56, 48.13], [-5.14, 6.17, 48.76], [-1.04, 3.48, 48.47], [-6.53, 4.68, 49.03], [-4.07, 5.93, 46.98], [-2.96, 3.61, 46.86], [-2.38, 7.85, 46.85], [-4.91, 2.13, 46.49], [-5.46, 6.32, 44.84], [-9.49, 5.53, 44.83], [-7.56, 4.81, 44.84], [-1.35, 4.12, 44.84], [-4.91, 2.06, 43.15], [-2.47, 7.72, 43.05], [-2.92, 3.54, 42.82], [-4.06, 5.84, 42.74], [-4.32, 0.72, 41.05], [-5.23, 6.06, 41.05], [-1.17, 3.34, 41.05], [-6.67, 4.61, 41.05], [-4.06, 5.84, 39.36], [-2.92, 3.53, 39.28], [-2.48, 7.72, 39.04], [-4.92, 2.06, 38.94], [-5.46, 6.32, 37.26], [-9.49, 5.53, 37.26], [-7.56, 4.81, 37.26], [-1.35, 4.12, 37.26], [-4.91, 2.06, 35.57], [-2.47, 7.72, 35.48], [-2.92, 3.54, 35.24], [-4.06, 5.84, 35.16], [-4.6, 0.91, 33.27], [-5.21, 6.04, 33.45], [-1.14, 3.42, 33.44], [-6.53, 4.48, 33.41], [-3.98, 5.85, 31.79], [-3.08, 3.46, 31.86], [-2.23, 7.54, 32.15], [-4.99, 2.06, 31.02], [-4.88, 5.92, 29.34], [-9.37, 5.79, 30.0], [-7.47, 5.0, 30.14], [-1.38, 4.6, 29.74], [-3.79, 1.52, 27.79], [-2.46, 7.55, 28.23]], "largest_force_eV_per_A": 0.041}, "notes_on_the_results": {"warnings": ["SrSi₆N₈'s bare levels, and so the dipole, are those of its partly filled plane, and may be far from a real surface's. So may the line-up, where the crystals hardly bond.", "The joined cell has rearranged, moving an atom of S in Ag₃PS₄ by 1.3 Å, and another search could end elsewhere.", "The crystals have begun to react or mix, and the values include that. These atoms have lost at least half of their shortest bonds to their own crystal, and are bonded to the other: 1 Ag of Ag₃PS₄ (from S to N)."]}, "run_times": ["structure search with the learned potential PET-MAD and D3 (246 atoms): 803 s on 16 vCPUs (AMD EPYC).", "r²SCAN+rVV10 potentials and edges of a bulk crystal in our DFT code, 2 runs (15 to 16 atoms): 15 to 18 s each on 16 vCPUs (Intel Xeon).", "HSE06 band edges of a bulk crystal in our DFT code, 2 runs (15 to 16 atoms): 8 to 12 s each on 16 vCPUs (AMD EPYC).", "r²SCAN+rVV10 relaxation of a slab in our DFT code, 3 runs (96 to 246 atoms): 202 to 735 s each on 16 vCPUs (AMD EPYC, Intel Xeon).", "r²SCAN+rVV10 single point of a slab in our DFT code, 3 runs (96 to 246 atoms): 47 to 252 s each on 16 vCPUs (AMD EPYC, Intel Xeon)."]}